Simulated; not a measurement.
{"subject": "a clean grain boundary", "material": "Si (diamond)", "boundary": "Σ67 (337)[1-10] symmetric tilt boundary", "method": "Plane-wave PAW DFT in our DFT code, at 0 K, without vibrations or spin–orbit coupling. The cell is a periodic bicrystal of 184 atoms, with two equivalent boundaries about 16 Å apart. r²SCAN relaxed its atoms (to 0.01 eV/Å, from a shaken start in place of the program's test for saddles) and its third vector, with the other two held at r²SCAN's bulk lattice. The boundary's energy is the bicrystal's excess over the perfect crystal, on the same k-points in the plane. The work of separation is the energy to part one boundary into two faces in the same repeat, so it has no plastic work and no larger reconstruction. The faces are as the cut leaves them, and may keep part of the boundary. r²SCAN relaxed the faces on a coarser mesh, and their energy is on the bicrystal's. The values in HSE06 and PBEsol are single points on r²SCAN's structures, scaled evenly to each method's own bulk volume. The bicrystal's mesh has 4 k-points (3 in HSE06), a Gaussian smearing of 0.01 eV is extrapolated to none, and the smooth cutoff's middle is 450 eV in r²SCAN, 300 eV in HSE06 and 450 eV in PBEsol. The search for lower electronic states was on for these energies.", "search": "Potentials only proposed the structures. 6,111 trials, many with annealing, varied the grains' slide and the boundary's number of atoms, in repeats of up to 2 coincidence cells. Most ran on Tersoff's and Kumagai's potentials for silicon, scaled to this lattice, and the learned potential PET-MAD ranked the best. The first two searches, which were independent, ended on the same energy. r²SCAN relaxed 3 candidates, and this is the lowest that ended soundly, or the simplest within 0.003 J/m² plus 0.7% of it. The cut is the weakest that the potential found among 121 flat and wavy ones, with the two weakest compared in r²SCAN.", "lab_check": "Our energies of semiconductors' boundaries have no lab check, as we found no usable measurement in Si or Ge.", "our_tests": "These are of samples from all our crystals. Of 62 boundaries searched again, about three times as long and from other seeds, 4 fell by 3 to 5% in energy and no other by over 1%. In 30, grains 1.7 times as thick changed the energy by 1.3% on average (at most 6.5%), and the excess volume by 0.03 Å (10% of its mean). Relaxing 13 again, with no symmetry and the program's own tolerances and test for saddles, left 12 within 0.5%, while one grain of the other transformed. On six, VASP's r²SCAN was within 3% of our DFT code's in the work of separation, and in the energy within 4%, or 0.003 J/m² for a twin of 0.02.", "doubts": ["Its work of separation is an upper bound, as a larger repeat or a further search may find a weaker cut.", "Some of these results are doubtful; see the notes after them."], "geometry": {"relation": "The upper grain is the lower one turned by 180° about the boundary's normal.", "disorientation_deg": 60.5, "lower_grain's_directions": {"x": "[1-10]", "y": "[77-6]"}, "r²SCAN_lattice_constants_A": [5.444, 5.444, 5.444], "in_series": ["symmetric tilt about [1-10], at 62.4° (the tilt angle, which is 0° on (001))"]}, "boundary_energy_J_m2": {"r²SCAN": 0.634, "HSE06": 0.61, "PBEsol": 0.532}, "work_of_separation_J_m2": {"r²SCAN": 2.56, "HSE06": 2.58, "PBEsol": 2.4}, "agreement": "The methods agree on the sign of the boundary's energy, and span 16% of r²SCAN's value. The methods agree on the sign of the work of separation, and span 7% of r²SCAN's value.", "r²SCAN_form": {"about": "A bond joins atoms within 2.95 Å. An atom is disturbed if its nearest shells, of twelve or more atoms, lie, as a root mean square, over a tenth of the shortest bond from their places in either grain. A hole's radius is the distance from its middle to the nearest nucleus. Counts are for one boundary.", "excess_volume_A3_per_A2": 0.4, "repeat_in_coincidence_cells": 2, "repeat's_area_A2": 121.3, "the_boundary's_plane_is": "no mirror or glide plane", "disturbed_atoms_per_nm2": 47.8, "net_bonds_missing_per_nm2": 0.0, "bonds_cut_in_separation_per_nm2": 9.9, "shortest_distances_A": {"bicrystal": {"Si–Si": 2.28}, "bulk": {"Si–Si": 2.36}}, "roomiest_hole's_radius_A": {"bicrystal": 3.11, "bulk": 2.36}}, "r²SCAN_sites": {"about": "The 12 most disturbed of the boundary's unlike sites, and then the bulk's.", "columns": ["element", "height_over_the_boundary_A", "in_each_repeat", "bonds", "shortest_bond_A", "mean_bond_A", "voronoi_volume_A3"], "rows": [["Si", -0.04, 1, 4, 2.32, 2.37, 20.9], ["Si", -0.03, 1, 4, 2.32, 2.36, 20.9], ["Si", 0.23, 1, 4, 2.37, 2.4, 23.3], ["Si", 0.25, 1, 4, 2.37, 2.4, 23.3], ["Si", -1.87, 1, 4, 2.44, 2.46, 24.1], ["Si", -1.9, 1, 4, 2.43, 2.46, 24.1], ["Si", -0.75, 1, 4, 2.3, 2.33, 19.7], ["Si", -0.72, 1, 4, 2.34, 2.36, 20.3], ["Si", -1.86, 1, 4, 2.32, 2.36, 20.9], ["Si", -1.85, 1, 4, 2.32, 2.35, 20.9], ["Si", -0.32, 1, 4, 2.33, 2.35, 20.1], ["Si", -0.32, 1, 4, 2.33, 2.35, 20.2], ["Si", "bulk", null, 4, 2.36, 2.36, 20.2]]}, "band_edges_eV": {"about": "The bicrystal's levels are of its sampled k-points alone, which can miss their extremes by tenths of an eV, and a level within about 0.05 eV of an edge can't be told from it. The grains' edges are the perfect crystal's, aligned by the potentials at the atoms in their middles, and where the grains differ, the edge nearer to midgap is taken, and their offset alone narrows the cell's gap. A level beyond its edge, or a gap wider than the crystal's, comes from that sampling or the thin grains, and means only that no level was found in the gap there.", "r²SCAN": {"gap": 0.97, "the_perfect_crystal's_gap": 0.8, "highest_filled_level_over_the_valence_edge": -0.15, "lowest_empty_level_over_the_conduction_edge": 0.02}, "HSE06": {"gap": 1.33, "the_perfect_crystal's_gap": 1.14, "highest_filled_level_over_the_valence_edge": -0.14, "lowest_empty_level_over_the_conduction_edge": 0.05}, "PBEsol": {"gap": 0.69, "the_perfect_crystal's_gap": 0.5, "highest_filled_level_over_the_valence_edge": -0.16, "lowest_empty_level_over_the_conduction_edge": 0.04}}, "r²SCAN_other_forms": [{"repeat_in_coincidence_cells": 2, "boundary_energy_J_m2": 0.679, "excess_volume_A3_per_A2": 0.36}, {"repeat_in_coincidence_cells": 2, "boundary_energy_J_m2": 0.679, "excess_volume_A3_per_A2": 0.38}], "r²SCAN_structure": {"about": "The relaxed bicrystal, in Cartesian Å. One boundary lies at z = 15.70, and the other at about 0.", "cell": [[7.699, 0.0, 0.0], [-1.925, 15.755, 0.0], [0.0, 0.0, 31.404]], "atoms": ["Si 5.79 14.48 0.10", "Si 3.75 3.52 0.23", "Si 0.10 3.52 0.25", "Si 5.77 4.77 0.60", "Si 1.93 4.98 0.63", "Si 0.70 11.53 1.64", "Si 3.17 11.55 1.64", "Si 0.06 9.23 1.69", "Si 3.81 9.24 1.70", "Si 3.16 2.04 2.00", "Si 0.70 2.07 2.05", "Si 1.87 15.50 2.07", "Si -1.87 15.55 2.20", "Si 5.78 6.02 2.71", "Si 5.78 8.48 2.75", "Si 1.93 6.02 2.79", "Si 1.93 8.39 2.83", "Si 3.83 14.89 3.33", "Si 0.03 14.76 3.39", "Si 3.79 12.53 3.68", "Si 0.07 12.44 3.71", "Si 3.87 5.35 3.93", "Si 0.00 5.37 3.94", "Si 3.81 3.00 4.08", "Si 0.07 3.02 4.14", "Si 5.77 11.73 4.75", "Si 5.77 9.37 4.93", "Si 1.94 11.78 4.95", "Si 1.94 9.40 4.97", "Si 5.77 2.30 5.21", "Si 1.96 2.34 5.37", "Si 3.84 15.73 5.55", "Si 0.03 15.74 5.55", "Si 3.86 6.32 6.07", "Si 0.00 6.34 6.09", "Si 3.86 8.68 6.09", "Si 0.00 8.71 6.10", "Si 5.79 15.01 6.71", "Si 1.93 15.03 6.77", "Si 5.80 12.68 6.95", "Si 1.92 12.70 7.09", "Si 1.94 5.62 7.21", "Si 5.78 5.62 7.22", "Si 5.76 3.25 7.39", "Si 1.96 3.28 7.49", "Si 3.89 12.00 8.17", "Si -0.02 12.01 8.25", "Si 3.87 9.65 8.25", "Si 0.00 9.65 8.27", "Si 0.00 2.51 8.50", "Si 3.87 2.53 8.65", "Si 0.01 0.19 8.89", "Si 3.85 0.21 8.95", "Si 1.94 6.60 9.33", "Si 5.78 6.57 9.35", "Si 1.94 8.97 9.41", "Si 5.78 8.95 9.43", "Si 3.87 15.30 10.14", "Si -0.01 15.28 10.17", "Si 3.88 12.96 10.34", "Si 0.02 5.78 10.38", "Si 3.84 5.79 10.41", "Si 0.00 12.95 10.49", "Si 0.01 3.44 10.60", "Si 3.84 3.48 10.79", "Si 1.96 9.92 11.60", "Si 5.76 9.92 11.61", "Si 2.01 12.29 11.63", "Si 5.72 12.30 11.67", "Si 5.84 2.87 11.88", "Si 1.86 2.77 11.90", "Si 5.80 0.56 12.30", "Si 1.90 0.43 12.38", "Si 0.01 6.85 12.40", "Si 3.86 6.67 12.51", "Si 0.01 9.15 12.63", "Si 3.85 9.02 12.63", "Si 1.99 15.62 13.57", "Si 5.85 6.15 13.62", "Si 1.87 6.14 13.63", "Si 5.71 15.67 13.68", "Si 2.61 13.28 13.80", "Si 5.10 13.31 13.84", "Si 1.23 3.91 13.84", "Si 6.49 3.93 13.85", "Si 3.85 8.93 14.95", "Si 0.01 9.05 14.98", "Si 5.80 7.69 15.38", "Si 1.90 7.68 15.38", "Si 3.87 1.27 15.55", "Si 1.93 2.65 15.67", "Si 5.77 2.68 15.67", "Si -0.02 1.27 15.80", "Si 2.03 12.23 15.93", "Si 5.67 12.23 15.95", "Si 0.00 10.99 16.30", "Si 3.85 10.77 16.33", "Si 5.08 4.23 17.34", "Si 2.61 4.21 17.34", "Si 5.72 6.53 17.39", "Si 1.97 6.52 17.40", "Si 2.61 13.72 17.70", "Si 5.08 13.68 17.75", "Si 3.90 0.26 17.77", "Si 7.65 0.20 17.91", "Si -0.01 9.74 18.41", "Si -0.01 7.28 18.45", "Si 3.84 9.74 18.49", "Si 3.84 7.36 18.53", "Si 1.95 0.86 19.04", "Si 5.75 1.00 19.09", "Si 1.99 3.23 19.39", "Si 5.70 3.32 19.41", "Si 1.91 10.40 19.63", "Si 5.78 10.38 19.65", "Si 1.96 12.76 19.78", "Si 5.70 12.73 19.84", "Si 0.01 4.03 20.45", "Si 0.00 6.38 20.63", "Si 3.83 3.98 20.65", "Si 3.84 6.35 20.67", "Si 0.00 13.45 20.91", "Si 3.81 13.42 21.07", "Si 1.93 0.02 21.25", "Si 5.75 0.02 21.25", "Si 1.91 9.44 21.77", "Si 5.77 9.42 21.79", "Si 1.91 7.08 21.80", "Si 5.77 7.05 21.80", "Si -0.01 0.74 22.41", "Si 3.85 0.72 22.47", "Si -0.02 3.08 22.65", "Si 3.86 3.05 22.80", "Si 3.84 10.13 22.91", "Si 0.00 10.14 22.92", "Si 0.02 12.50 23.09", "Si 3.81 12.48 23.19", "Si 1.89 3.75 23.87", "Si 5.79 3.75 23.96", "Si 1.91 6.11 23.96", "Si 5.78 6.10 23.97", "Si 5.78 13.25 24.20", "Si 1.90 13.22 24.35", "Si 5.76 15.57 24.59", "Si 1.92 15.55 24.65", "Si 3.84 9.16 25.04", "Si 0.00 9.19 25.05", "Si 3.84 6.79 25.11", "Si 0.00 6.81 25.13", "Si 1.90 0.45 25.84", "Si 5.78 0.48 25.87", "Si 1.89 2.80 26.04", "Si 5.76 9.97 26.08", "Si 1.93 9.97 26.11", "Si 5.78 2.81 26.19", "Si 5.76 12.32 26.31", "Si 1.93 12.27 26.50", "Si 3.82 5.83 27.30", "Si 0.02 5.83 27.32", "Si 3.76 3.46 27.33", "Si 0.06 3.45 27.37", "Si -0.07 12.89 27.58", "Si 3.91 12.99 27.60", "Si -0.03 15.19 28.01", "Si 3.87 15.33 28.08", "Si 5.76 8.91 28.11", "Si 1.92 9.08 28.22", "Si 5.76 6.60 28.33", "Si 1.92 6.74 28.33", "Si 3.78 0.13 29.28", "Si -0.08 9.60 29.33", "Si 3.91 9.62 29.33", "Si 0.06 0.09 29.39", "Si 3.17 2.47 29.50", "Si 0.67 2.45 29.54", "Si 4.55 11.85 29.55", "Si -0.72 11.83 29.56", "Si 1.93 6.83 30.66", "Si 5.77 6.71 30.68", "Si -0.03 8.06 31.08", "Si 3.87 8.08 31.08", "Si 1.90 14.49 31.25", "Si 3.84 13.10 31.37", "Si 0.01 13.07 31.37"]}, "notes_on_the_results": {"doubts": ["Few or none of the search's random starts led straight to this form, so a lower one may well exist.", "The grains are distorted even in their middles (an atom's neighbours lie up to 0.19 Å from their places), so the two boundaries interact. ", "Its other forms may differ from it only in their grains' thickness."]}, "run_times": ["search for the boundary's low forms, on Tersoff's potential for silicon (in LAMMPS) and the learned potential PET-MAD, 3 runs: 907 to 1,262 s each on 16 vCPUs (AMD EPYC).", "search for the boundary's low forms, on Kumagai's potential for silicon (in LAMMPS) and the learned potential PET-MAD, 3 runs: 986 to 1,221 s each on 16 vCPUs (AMD EPYC).", "r²SCAN relaxation of the bulk, in our DFT code (2 atoms): 4 s on 16 vCPUs (AMD EPYC).", "r²SCAN relaxation of one form of the boundary, with single points of it and of the perfect crystal, in our DFT code, 3 runs (184 atoms): 74 to 84 s each on 16 vCPUs (AMD EPYC).", "r²SCAN single points of the bicrystal and the perfect crystal, in our DFT code, 3 runs (184 atoms): 60 to 161 s each on 32 vCPUs (AMD EPYC, Intel Xeon).", "search for the weakest cut, on the learned potential PET-MAD (184 atoms): 115 s on 16 vCPUs (AMD EPYC).", "r²SCAN relaxation and single point of the cleaved cell, in our DFT code, 2 runs (184 atoms): 205 to 806 s each on 32 vCPUs (AMD EPYC).", "HSE06 relaxation of the bulk, in our DFT code (2 atoms): 17 s on 16 vCPUs (AMD EPYC).", "HSE06 single points of the bicrystal and the perfect crystal, in our DFT code (184 atoms): 28 s on one H200.", "HSE06 single point of the cleaved cell, in our DFT code (184 atoms): 29 s on one H200.", "PBEsol relaxation of the bulk, in our DFT code (2 atoms): 4 s on 16 vCPUs (AMD EPYC).", "PBEsol single points of the bicrystal and the perfect crystal, in our DFT code (184 atoms): 99 s on 16 vCPUs (AMD EPYC).", "PBEsol single point of the cleaved cell, in our DFT code (184 atoms): 84 s on 32 vCPUs (AMD EPYC)."]}